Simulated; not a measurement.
{"property": "how strain changes a point defect's energies", "host": "monoclinic HfO2", "formula": "HfO2", "defect": "Ta on a site of Hf paired with Y on a site of Hf", "symbol": "Ta_Hf–Y_Hf", "method": "Plane-wave PAW DFT in our DFT code, in a supercell of 144 sites with one k-point away from Γ, Gaussian smearing of 0.01 eV and no symmetry, at 0 K and without vibrations, dispersion or spin–orbit coupling. Each charge starts from its own lowest site, structure and spin, which a search of many sites, rebonded shapes and random moves had found in r²SCAN and HSE06, without strain and with an older build. HSE06 relaxed the atoms to 0.005 eV/Å without strain, and to 0.01 at each strain of the series. DD-r²SCAN, r²SCAN and HSEsol each moved the atoms again, without strain. Each method has its own lattice and elastic constants, and its cutoff's middle is 510 eV in HSE06, 570 eV in DD-r²SCAN, 570 eV in r²SCAN and 570 eV in HSEsol. DD-r²SCAN is a dielectric-dependent global hybrid on r²SCAN, whose 22.0% of exact exchange is the inverse of r²SCAN's optical permittivity. Each relaxed cell was searched for lower electronic states, with an open shell's net spin held. A strained one starts from the unstrained structure and magnetic order, so another form may come lower under strain. Dipoles come from the stress less the perfect supercell's, averaged over the defect's own symmetry. Charged formation energies have Kumagai and Oba's correction, with r²SCAN's static permittivity and its slope in the strain. Their dipoles take the band edge's own slope, in place of the program's estimated offset.", "known_error": "Against measurements, and as a share of their mean size, HSE06 missed the volumes of 12 dopants in Si, Ge, GaAs and diamond by 20% on average, the pressure shifts of 16 levels in Si, Ge, GaAs and InP by 19%, and the traceless dipoles of 6 defects in Si and diamond by 26%, with every clear sign right. Most of those levels' shifts are largely the band's own. No other host was checked, and so no oxide or nitride.", "definitions": "Strain and stress are positive in tension. The conventional cell's a lies along x and its b in the plane of x and y, and tensors are listed as xx, yy, zz, yz, xz and xy. The elastic dipole is minus the formation energy's slope in the strain, with the atoms' chemical potentials fixed. The relaxation volume is that energy's slope in the pressure, where 1 Å³ is 6.24 meV/GPa. It's the crystal's change of volume at a fixed number of sites. An atom's listed neighbours are only its nearest, and may leave out bonds that are over about a tenth longer. A charged defect's values depend on where its electrons go, and have the Fermi level tied to the valence band's top unless they name the conduction band. Where a strain splits either edge, dipoles and slopes take its mean, while the series takes the highest valence state and the lowest conduction one. Under biaxial strain the crystal is a film on the named plane with a free face, and under uniaxial stress a bar along the named direction with free sides, both by linear elasticity. The values hold only for the printed form and its copies under the host's symmetry. Any form on an unlike site or along an unlike bond wasn't strained, though it can lie close in energy and have slopes of the other sign.", "notes": ["By the search it can also take the charge -2, at which it wasn't strained.", "All the methods share a supercell and k-point that needn't have the host's symmetry. Where an unpaired electron has nearly equal orbitals to choose from, that can pick one or turn the dipole.", "r²SCAN has no value for the charge +1, since a carrier spread over the supercell."], "host_crystal": {"space_group": "P2_1/c", "a_b_c_Å": {"HSE06": [5.127, 5.174, 5.302], "DD-r²SCAN": [5.102, 5.164, 5.274], "r²SCAN": [5.113, 5.182, 5.295], "HSEsol": [5.083, 5.153, 5.247]}, "β_in_HSE06_degrees": 99.6, "volume_per_atom_Å3": {"HSE06": 11.56, "DD-r²SCAN": 11.42, "r²SCAN": 11.53, "HSEsol": 11.3}, "bulk_modulus_GPa": {"HSE06": 209, "DD-r²SCAN": 202, "r²SCAN": 195, "HSEsol": 197}, "elastic_constants_in_HSE06_GPa": {"C11": 358, "C12": 180, "C13": 107, "C15": 45, "C22": 421, "C23": 174, "C25": -9, "C33": 305, "C35": 2, "C44": 97, "C46": -11, "C55": 101, "C66": 141}, "band_gap_eV": {"HSE06": 5.72, "DD-r²SCAN": 6.59, "r²SCAN": 4.59, "HSEsol": 5.64}, "gap_under_pressure_meV_per_GPa": {"HSE06": 0.4, "DD-r²SCAN": 7.8, "r²SCAN": 5.4, "HSEsol": 11.3}, "dipole_to_add_per_unit_charge_for_the_conduction_band_in_HSE06_eV": [0.9, 1.7, -2.1, 0.0, -2.7, 0.0]}, "states": [{"charge": 1, "net_spin_μB": 1, "structure_in_HSE06": {"point_group_within_0.04_Å": "1", "in_words": "One Y has 7 O at 2.16 to 2.36 Å, and lies on a site of Hf, which in the perfect crystal has 7 neighbours at a mean 2.15 Å. One Ta has 7 O at 1.91 to 2.20 Å, and lies on a site of Hf, which in the perfect crystal has 7 neighbours at a mean 2.15 Å. The largest moments, in μB, are 0.74 on O.", "nearest_atoms_Å": ["Y -1.45 -1.34 0.20", "Ta 1.44 1.34 -0.20", "O -0.16 0.33 -0.45", "O 0.31 2.78 0.48", "O 0.75 1.96 -2.04", "O 2.97 2.40 -1.12", "O 2.06 -0.11 1.17", "O 0.39 -2.41 0.61", "O 2.55 2.32 1.41", "O -2.18 -2.83 -1.25", "O 2.50 -0.18 -1.38", "O -2.61 -2.86 1.48", "O -3.04 -0.10 1.31", "O -2.58 -0.19 -1.45", "O -0.60 -0.55 2.25"]}, "Bader_charges_and_volumes_in_HSE06": "Y +2.27 e and 11.6 Å³; Ta +3.10 e and 9.0 Å³; the perfect host's Hf +2.77 e and 9.8 Å³; the perfect host's O -1.39 e and 12.5 Å³", "elastic_dipole_eV": {"HSE06": [4.4, 5.8, 4.6, 0.4, 0.8, -0.2], "DD-r²SCAN": [4.1, 6.6, 3.7, 0.4, 1.1, -0.7], "HSEsol": [2.9, 5.2, 2.1, -0.1, 1.1, -0.2]}, "relaxation_volume_Å3": {"HSE06": 3.5, "DD-r²SCAN": 3.0, "HSEsol": 1.8}, "relaxation_volume_with_the_Fermi_level_at_the_conduction_band_Å3": {"HSE06": 3.5, "DD-r²SCAN": 4.2, "HSEsol": 3.7}, "slopes_of_the_formation_energy": {"meV_per_%_of_biaxial_strain": {"(0 0 1)": {"HSE06": -56, "DD-r²SCAN": -68, "HSEsol": -59}}, "meV_per_%_of_strain_under_uniaxial_stress": {"[1 0 0]": {"HSE06": -12, "DD-r²SCAN": -6, "HSEsol": -2}}}}, {"charge": 0, "net_spin_μB": 0, "structure_in_HSE06": {"point_group_within_0.1_Å": "1", "in_words": "One Y has 7 O at 2.15 to 2.33 Å, and lies on a site of Hf, which in the perfect crystal has 7 neighbours at a mean 2.15 Å. One Ta has 7 O at 1.90 to 2.21 Å, and lies on a site of Hf, which in the perfect crystal has 7 neighbours at a mean 2.15 Å.", "nearest_atoms_Å": ["Y -1.45 -1.33 0.22", "Ta 1.44 1.33 -0.22", "O -0.14 0.32 -0.51", "O 0.32 2.76 0.47", "O 2.08 -0.10 1.13", "O 0.75 1.96 -2.07", "O 2.98 2.39 -1.14", "O 0.38 -2.42 0.56", "O 2.55 2.33 1.40", "O 2.51 -0.21 -1.41", "O -2.17 -2.84 -1.27", "O -0.67 -0.60 2.20", "O -3.10 -0.12 1.26", "O -2.62 -2.90 1.46", "O -2.58 -0.20 -1.47"]}, "Bader_charges_and_volumes_in_HSE06": "Y +2.27 e and 11.5 Å³; Ta +3.09 e and 9.0 Å³", "elastic_dipole_eV": {"HSE06": [4.4, 4.5, 4.0, 0.0, 0.6, 2.6], "DD-r²SCAN": [4.6, 5.0, 3.8, 0.0, 0.7, 2.7], "r²SCAN": [4.9, 5.2, 4.1, 0.0, 0.7, 2.5], "HSEsol": [4.3, 4.5, 3.4, -0.1, 0.7, 2.5]}, "relaxation_volume_Å3": {"HSE06": 3.2, "DD-r²SCAN": 3.2, "r²SCAN": 3.5, "HSEsol": 2.9}, "slopes_of_the_formation_energy": {"meV_per_%_of_biaxial_strain": {"(0 0 1)": {"HSE06": -51, "DD-r²SCAN": -57, "r²SCAN": -59, "HSEsol": -54}}, "meV_per_%_of_strain_under_uniaxial_stress": {"[1 0 0]": {"HSE06": -19, "DD-r²SCAN": -20, "r²SCAN": -21, "HSEsol": -19}}}}, {"charge": -1, "net_spin_μB": 1, "structure_in_HSE06": {"point_group_within_0.04_Å": "1", "in_words": "One Ta has 7 O at 2.00 to 2.23 Å, and lies on a site of Hf, which in the perfect crystal has 7 neighbours at a mean 2.15 Å. One Y has 7 O at 2.16 to 2.36 Å, and lies on a site of Hf, which in the perfect crystal has 7 neighbours at a mean 2.15 Å. The largest moments, in μB, are 0.69 on Ta.", "nearest_atoms_Å": ["Ta -1.24 0.21 -1.08", "Y 1.23 -0.21 1.08", "O -0.65 0.83 0.72", "O 0.43 -0.93 -0.92", "O -0.04 1.66 -1.83", "O -1.84 -1.28 -2.52", "O 0.04 -1.84 1.85", "O -2.33 1.22 -2.72", "O -2.89 1.31 -0.12", "O -2.31 -1.35 0.10", "O 1.96 1.30 2.57", "O 2.88 -1.40 0.04", "O 2.41 1.37 -0.15", "O 2.42 -1.33 2.78"]}, "Bader_charges_and_volumes_in_HSE06": "Ta +2.68 e and 10.4 Å³; Y +2.26 e and 11.5 Å³", "elastic_dipole_eV": {"HSE06": [9.5, 5.8, 4.2, -0.4, -0.9, 0.6], "DD-r²SCAN": [10.7, 6.5, 5.6, -0.5, -0.9, 0.6], "r²SCAN": [10.0, 6.1, 5.1, -0.5, -0.9, 0.6], "HSEsol": [10.3, 5.4, 5.7, -0.6, -1.1, 0.6]}, "relaxation_volume_Å3": {"HSE06": 5.1, "DD-r²SCAN": 6.4, "r²SCAN": 6.1, "HSEsol": 6.5}, "relaxation_volume_with_the_Fermi_level_at_the_conduction_band_Å3": {"HSE06": 5.1, "DD-r²SCAN": 5.1, "r²SCAN": 5.2, "HSEsol": 4.7}, "slopes_of_the_formation_energy": {"meV_per_%_of_biaxial_strain": {"(0 0 1)": {"HSE06": -118, "DD-r²SCAN": -121, "r²SCAN": -115, "HSEsol": -107}}, "meV_per_%_of_strain_under_uniaxial_stress": {"[1 0 0]": {"HSE06": -72, "DD-r²SCAN": -81, "r²SCAN": -76, "HSEsol": -83}}}}], "levels": [{"transition": "(+1/0)", "above_the_valence_band_eV": {"HSE06": 0.3, "DD-r²SCAN": 0.78, "HSEsol": 0.26}, "growth_of_its_distance_from_the_valence_band_meV_per_GPa": {"HSE06": -2, "DD-r²SCAN": 2, "HSEsol": 7}, "growth_of_its_distance_from_the_conduction_band_meV_per_GPa": {"HSE06": 2, "DD-r²SCAN": 6, "HSEsol": 5}}, {"transition": "(0/-1)", "notes": ["These charges' lowest forms are different centres, on unlike sites, along unlike axes or with their parts exchanged. So this level and its shifts hold only if the defect can move from one to the other."], "above_the_valence_band_eV": {"HSE06": 4.79, "DD-r²SCAN": 5.22, "r²SCAN": 4.07, "HSEsol": 4.84}, "growth_of_its_distance_from_the_valence_band_meV_per_GPa": {"HSE06": 12, "DD-r²SCAN": 20, "r²SCAN": 16, "HSEsol": 22}, "growth_of_its_distance_from_the_conduction_band_meV_per_GPa": {"HSE06": -12, "DD-r²SCAN": -12, "r²SCAN": -11, "HSEsol": -11}}], "agreement_of_the_methods": "Each of the defect's volumes and slopes has 3 to 4 methods. Of the 15 that aren't close to zero, they differ on the sign of 1 (the shift of (+1/0) from the valence band), and their range is a median 17% of the largest size. They differ on the order of the charges' volumes. With r²SCAN in VASP at 600 eV, on the same lattice, elastic constants and k-points, the relaxation volume of the charge 0 is 3.9 Å³ against 3.5, which differs by 3% of the host's volume per atom. Its dipole's components change by up to 0.5 eV and its principal values by 0.5, of at most 7.6.", "series_in_HSE06": {"hydrostatic_pressure": {"volume_change_%": [-1.5, 0.0, 1.5], "pressure_GPa": [3.05, 0.0, -3.16], "band_gap_eV": [5.732, 5.718, 5.723], "charge_+1": {"change_in_formation_energy_meV": [53, 0, -79], "the_same_at_the_conduction_band_meV": [66, 0, -74], "mean_distance_from_Y_to_its_7_nearest_O_Å": [2.254, 2.264, 2.276], "mean_distance_from_Ta_to_its_5_nearest_O_Å": [2.014, 2.016, 2.018]}, "charge_0": {"change_in_formation_energy_meV": [58, 0, -65], "mean_distance_from_Y_to_its_7_nearest_O_Å": [2.248, 2.259, 2.271], "mean_distance_from_Ta_to_its_5_nearest_O_Å": [2.011, 2.012, 2.014]}, "charge_-1": {"change_in_formation_energy_meV": [108, 0, -94], "mean_distance_from_Ta_to_its_7_nearest_O_Å": [2.114, 2.122, 2.132], "mean_distance_from_Y_to_its_7_nearest_O_Å": [2.25, 2.261, 2.273]}, "(+1/0)_above_the_valence_band_eV": [0.309, 0.303, 0.317], "(0/-1)_between_different_centres_above_the_valence_band_eV": [4.835, 4.785, 4.756]}, "biaxial_strain_on_(0 0 1)": {"strain_%": [-2.0, -1.0, 0.0, 1.0, 2.0], "stress_GPa": [-8.91, -4.41, 0.0, 4.24, 8.28], "volume_change_per_unit_strain": 1.08, "band_gap_eV": [5.882, 5.782, 5.718, 5.67, 5.63], "rise_of_the_valence_top_beyond_its_mean_slope_meV": [-37, -8, 0, -7, -28], "charge_+1": {"change_in_formation_energy_meV": [67, 46, 0, -65, -146], "the_same_at_the_conduction_band_meV": [231, 110, 0, -113, -234], "mean_distance_from_Y_to_its_7_nearest_O_Å": [2.247, 2.256, 2.264, 2.274, 2.283], "mean_distance_from_Ta_to_its_5_nearest_O_Å": [1.999, 2.008, 2.016, 2.024, 2.03]}, "charge_0": {"change_in_formation_energy_meV": [88, 48, 0, -53, -109], "mean_distance_from_Y_to_its_7_nearest_O_Å": [2.24, 2.249, 2.259, 2.269, 2.279], "mean_distance_from_Ta_to_its_5_nearest_O_Å": [1.995, 2.004, 2.012, 2.019, 2.025]}, "charge_-1": {"change_in_formation_energy_meV": [248, 121, 0, -114, -222], "mean_distance_from_Ta_to_its_7_nearest_O_Å": [2.105, 2.113, 2.122, 2.132, 2.141], "mean_distance_from_Y_to_its_7_nearest_O_Å": [2.244, 2.252, 2.261, 2.27, 2.28]}, "(+1/0)_above_the_valence_band_eV": [0.324, 0.306, 0.303, 0.315, 0.34], "(0/-1)_between_different_centres_above_the_valence_band_eV": [4.945, 4.858, 4.785, 4.724, 4.672]}, "uniaxial_stress_along_[1 0 0]": {"strain_%": [-1.0, 0.0, 1.0], "stress_GPa": [-2.48, 0.0, 2.59], "volume_change_per_unit_strain": 0.49, "band_gap_eV": [5.737, 5.718, 5.7], "charge_+1": {"change_in_formation_energy_meV": [8, 0, -17], "the_same_at_the_conduction_band_meV": [26, 0, -35], "mean_distance_from_Y_to_its_7_nearest_O_Å": [2.262, 2.264, 2.267], "mean_distance_from_Ta_to_its_5_nearest_O_Å": [2.015, 2.016, 2.017]}, "charge_0": {"change_in_formation_energy_meV": [18, 0, -21], "mean_distance_from_Y_to_its_7_nearest_O_Å": [2.256, 2.259, 2.262], "mean_distance_from_Ta_to_its_5_nearest_O_Å": [2.012, 2.012, 2.013]}, "charge_-1": {"change_in_formation_energy_meV": [72, 0, -74], "mean_distance_from_Ta_to_its_7_nearest_O_Å": [2.12, 2.122, 2.125], "mean_distance_from_Y_to_its_7_nearest_O_Å": [2.258, 2.261, 2.264]}, "(+1/0)_above_the_valence_band_eV": [0.314, 0.303, 0.299], "(0/-1)_between_different_centres_above_the_valence_band_eV": [4.839, 4.785, 4.733]}}, "run_times": ["HSE06 relaxation and search for lower states of the perfect supercell, in our DFT code (144 atoms): 42 s on one H200.", "HSE06 relaxation and search for lower states, in our DFT code, 3 runs (144 atoms): 43 to 99 s each on one H100.", "HSE06 relaxations and searches for lower states under strain of the perfect supercell, in our DFT code, 2 runs (144 atoms): 76 to 92 s each on one H200.", "HSE06 relaxations and searches for lower states under strain of the perfect supercell, in our DFT code (144 atoms): 138 s on one H100.", "HSE06 relaxations and searches for lower states under strain, in our DFT code, 3 runs (144 atoms): 290 to 405 s each on one H100.", "DD-r²SCAN relaxation and search for lower states of the perfect supercell, in our DFT code (144 atoms): 56 s on one H200.", "DD-r²SCAN relaxation and search for lower states, in our DFT code, 3 runs (144 atoms): 61 to 80 s each on one H100.", "r²SCAN relaxation and search for lower states of the perfect supercell, in our DFT code (144 atoms): 178 s on 16 vCPUs (AMD EPYC).", "r²SCAN relaxation and search for lower states, in our DFT code, 3 runs (144 atoms): 314 to 498 s each on 16 vCPUs (AMD EPYC 9755).", "HSEsol relaxation and search for lower states of the perfect supercell, in our DFT code (144 atoms): 58 s on one H100.", "HSEsol relaxation and search for lower states, in our DFT code, 3 runs (144 atoms): 59 to 77 s each on one H100."]}